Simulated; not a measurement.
{"material": "Pm-3m TmTl(100) on P-4m2 AlInP₂(001) [zincblende (100)]", "family": "metals on semiconductors and insulators", "design": {"substrate": "AlInP2", "film": "TmTl", "fit": 1}, "method": "One abrupt interface between two stoichiometric slabs in vacuum, at 0 K, with the film strained to the substrate. Indices are on the axes of each space group's standard setting. Each crystal was relaxed beforehand in r²SCAN+rVV10 in VASP. The learned potential PET-MAD ranked its faces and endings, and with D3 chose the arrangement, and but for magnetic metals and some other magnets set the film's thinning and inner displacements and each slab's far face, which DFT holds as they are. r²SCAN+rVV10 in our DFT code (PAW, 480 eV, dipole correction) relaxed up to 6 Å on each side of the interface, and the same atoms of each slab alone, for up to three pairs of endings. The values are those of the pair with the highest work of separation less the cost of its two cuts, which is the potential's less what the bare slabs gain in DFT. Band edges are those of the unstrained bulk crystals in HSE06, plus any spin–orbit shift from r²SCAN in VASP, lined up by the atoms' potentials in each slab's middle, and followed to the interface along any field there.", "check_against_measurements": {"summary": "The barriers were compared with published measurements on 249 pairs, whatever face was measured and with a pair's two barriers related by its measured gap, and were 0.45 eV off for electrons and 0.53 for holes (root mean square), with the largest misses on wide gaps. Their differences between two substrates under one metal beat predicting none, though for electrons only narrowly without the gaps of over 5 eV, but those between two metals on one substrate didn't: they were 0.44 eV off against 0.38, though 70% of those measured at 0.2 eV or more had the right sign. The works were compared with those of 62 pairs, mostly from liquid drops on ceramics or glass and then raised by 28% (the median by which the solid metals' calculated surface energies exceed their liquids' measured surface tensions), and were 0.76 J/m² too high on average, most of all on nitrides, SiC and diamond, and their differences were worse than predicting none (1.04 against 0.54 J/m²). The dipole is unchecked. Where two metals' barriers were calculated to differ by 0.65 eV or more, the measured difference was typically a third of that, so a ranking of metals is the calculation's, and may not hold in real contacts. The 25 electron barriers that were calculated at 0.6 eV or less, with 1.5 eV or more for holes, were 0.5 eV too low on average. About a fifth of the library was added after this comparison: most of its magnets, ordered alloys and semimetals, every crystal of over 24 atoms, and those with Pr, Nd or a noble gas. Eleven electron barriers with those metals, seven of them Cr's, were then 0.77 eV off, or 0.43 without Cr on BN, which was 2.2 eV too low. Three more were stopped unfinished.", "properties": {"electron barrier": {"bar": "missed, with an error in a change of substrate of 0.63 eV, against a bar of 0.40 and 1.31 for predicting no change", "least_change_taken_as_resolved": "0.65 eV"}, "hole barrier": {"bar": "missed, with an error in a change of substrate of 0.80 eV, against a bar of 0.40 and 1.71 for predicting no change", "least_change_taken_as_resolved": "0.8 eV"}}, "failed": {"a barrier's change between two metals on one substrate": "an error of 0.44 eV, against a bar of 0.40 and 0.38 for predicting no change", "work of separation": "an error in a change of 1.04 J/m², against a bar of 0.45 and 0.54 for predicting no change"}}, "warnings": ["Under this face, AlInP₂'s ordered cell has planes with unlike shares of In and Al, where a random alloy's are alike. So its bare levels and the values belong to this ordering and ending, and needn't be the alloy's.", "The 4f electrons of Tm are held in the core, as for a trivalent atom, by pslibrary's PAW files with an added f projector that was set by agreement with VASP.", "AlInP₂ is a small ordered cell, which stands for a crystal whose mixed atoms are usually disordered. Its gap and band edges may differ from a random one's by a few tenths of an eV.", "Nothing tests how far the two crystals would react in time, or whether this interface could be grown. Other faces, endings or oxygen contents can give very different values."], "caution": "Some of these results are doubtful; see the notes after them.", "substrate": {"formula": "AlInP2", "space_group": "P-4m2", "lattice_lengths_A": [4.0, 4.0, 5.688], "face": "(001)", "cells_in_the_ending": 2, "outer_planes_before_relaxing": "In, P₂ at 1.5 Å, Al₂ at 2.8 Å", "on_the_relaxed_bare_face": "each element's outermost atom lies at a depth of 0.0 Å for In, 0.3 Å for P and 1.7 Å for Al", "hse06_gap_eV": 2.19, "r2scan_rvv10_gap_without_spin_orbit_coupling_eV": 1.84, "spin_orbit_coupling_included": true, "bare_ionisation_energy_eV": 5.25, "bare_electron_affinity_eV": 3.06}, "film": {"formula": "TmTl", "space_group": "Pm-3m", "lattice_lengths_A": [3.707, 3.707, 3.707], "face": "(100)", "cells_in_the_ending": 1, "outer_planes_before_relaxing": "Tm, Tl at 1.9 Å", "on_the_relaxed_bare_face": "each element's outermost atom lies at a depth of 0.0 Å for Tm and 1.9 Å for Tl", "note": "The lattice lengths are the unstrained crystal's, and the bare levels the strained film's.", "bare_work_function_eV": 3.49}, "fit": "5 cells of TmTl(100) on 4 of AlInP₂(001), with [02-1] along [010], in 64.0 Å² and 104 atoms; the film is strained by −3.5% and −3.5% in the plane and +7.5% along its normal", "values": {"electron_barrier_eV": 0.83, "hole_barrier_eV": 1.35, "work_of_separation_J_per_m2": 2.63, "shortest_distance_across_A": 2.68, "interface_dipole_eV": -0.41}, "standard_errors": {}, "definitions": {"electron_barrier_eV": "The substrate's conduction edge less the Fermi level.", "hole_barrier_eV": "The Fermi level less the substrate's valence edge.", "work_of_separation_J_per_m2": "The energy to part the interface into two relaxed slabs, with the film still strained.", "shortest_distance_across_A": "The shortest distance between an atom of the substrate and one of the film.", "interface_dipole_eV": "How far joining raises the film's levels against the substrate's, from where a common vacuum level puts them."}, "search": ["the learned potential PET-MAD, with D3's dispersion, relaxed 32 placings of 2 pairs of endings, and has a work of separation of 2.52 J/m² for this one", "AlInP₂(001) is made neutral by a partly filled outer plane, and ends, before relaxing and in 2 cells of its face, in In, P₂ at 1.5 Å, Al₂ at 2.8 Å", "TmTl ends, before relaxing and in one cell of its face, in Tm, Tl at 1.9 Å", "AlInP₂'s indices are on its ordered cell's axes, and its (001) is the (100) face of its parent zincblende", "the potential has no spin, and was given Y in place of Tm"], "other_endings": ["in the same DFT with TmTl ending in Tl, Tm at 1.9 Å, which ranks 1.73 J/m² behind: electron barrier 1.45 eV, hole barrier 0.73 eV, dipole −0.57 eV and work of separation 0.92 J/m², with a bare work function of 3.95 eV for TmTl and Tl–P nearest across (its joined cell's furthest atom, of Tl, moved 0.93 Å)"], "bonding": "shortest distance across 2.68 Å (Tm–P, the film's atom first); contacts within 1.17 times their covalent radii and 0.7 Å of both atoms' shortest: Tm–P 10.9 per nm² at 2.68–3.28 Å, Tm–In 14.1 per nm² at 2.87–3.16 Å, Tl–In 1.6 per nm² at 3.10 Å", "structure": {"cell_A": [[0.0, 7.999, 0.0], [-7.999, 0.0, 0.0], [0.0, 0.0, 50.4]], "symbols": "In P P Al Al P P In In P P Al Al P P In In P P Al Al P P In In P P Al Al P P In In P P Al Al P P In In P P Al Al P P In In P P Al Al P P In In P P Al Al P P In Tl Tm Tl Tm Tl Tm Tl Tm Tl Tm Tl Tm Tl Tm Tl Tm Tl Tm Tl Tm Tl Tm Tl Tm Tl Tm Tl Tm Tl Tm Tl Tm Tl Tm Tl Tm Tl Tm Tl Tm", "substrate_atoms": 64, "positions_from_the_learned_potential_A": [[-0.0, 0.01, 6.8], [-0.0, 5.65, 7.1], [-0.0, 2.36, 7.1], [-6.0, 2.0, 8.46], [-6.0, 6.0, 8.46], [-5.98, 4.0, 9.78], [-2.02, 4.0, 9.78], [0.0, 0.0, 11.33], [0.0, 4.0, 11.33], [-0.0, 6.0, 12.88], [0.0, 2.0, 12.88], [-6.0, 2.0, 14.17], [-6.0, 6.0, 14.17], [-6.0, 4.0, 15.47], [-2.0, 4.0, 15.47], [0.0, 0.0, 17.02], [0.0, 4.0, 17.02], [-0.0, 6.0, 18.56], [0.0, 2.0, 18.56], [-6.0, 2.0, 19.86], [-6.0, 6.0, 19.86], [-6.0, 4.0, 21.15], [-2.0, 4.0, 21.15], [-0.0, 0.0, 22.72], [-8.0, 4.0, 22.66], [-7.96, 5.96, 24.23], [-0.04, 2.05, 24.23], [-6.06, 2.25, 25.53], [-5.97, 6.23, 25.53], [-5.76, 4.31, 26.94], [-2.24, 3.69, 26.92], [-0.01, 3.99, 28.13], [-4.0, 4.01, 6.8], [-4.0, 1.65, 7.1], [-4.0, 6.36, 7.1], [-2.0, 6.0, 8.46], [-2.0, 2.0, 8.46], [-1.98, 8.0, 9.78], [-6.02, 0.0, 9.78], [-4.0, 4.0, 11.33], [-4.0, 0.0, 11.33], [-4.0, 2.0, 12.88], [-4.0, 6.0, 12.88], [-2.0, 6.0, 14.17], [-2.0, 2.0, 14.17], [-2.0, 0.0, 15.47], [-6.0, 0.0, 15.47], [-4.0, 4.0, 17.02], [-4.0, 0.0, 17.02], [-4.0, 2.0, 18.56], [-4.0, 6.0, 18.56], [-2.0, 6.0, 19.86], [-2.0, 2.0, 19.86], [-2.0, 0.0, 21.15], [-6.0, 0.0, 21.15], [-4.0, 4.0, 22.7], [-4.0, 0.0, 22.69], [-4.04, 1.99, 24.26], [-3.96, 6.01, 24.26], [-1.95, 5.76, 25.52], [-2.04, 1.78, 25.52], [-1.72, 7.72, 26.82], [-6.31, 0.28, 26.83], [-4.01, 7.99, 27.86], [-3.21, 2.39, 43.6], [-5.62, 3.19, 41.69], [-3.21, 2.4, 39.67], [-5.62, 3.2, 37.61], [-3.22, 2.4, 35.61], [-5.63, 3.01, 33.4], [-3.07, 2.83, 31.22], [-5.4, 2.53, 28.96], [-0.02, 3.99, 43.6], [-2.42, 4.79, 41.69], [-0.01, 4.0, 39.67], [-2.42, 4.8, 37.61], [-0.02, 4.0, 35.61], [-2.41, 4.98, 33.4], [-0.02, 4.0, 31.23], [-2.66, 5.44, 28.96], [-1.61, 7.19, 43.6], [-4.02, 7.99, 41.69], [-1.61, 7.2, 39.67], [-4.02, 7.99, 37.61], [-1.62, 7.19, 35.61], [-4.02, 7.99, 33.86], [-1.2, 7.08, 31.22], [-4.01, 0.0, 30.82], [-6.41, 0.79, 43.6], [-0.82, 1.59, 41.69], [-6.41, 0.8, 39.67], [-0.82, 1.6, 37.61], [-6.42, 0.8, 35.61], [-0.99, 1.61, 33.4], [-6.82, 0.91, 31.25], [-1.41, 1.41, 28.96], [-4.81, 5.59, 43.6], [-7.22, 6.39, 41.69], [-4.81, 5.6, 39.67], [-7.22, 6.39, 37.61], [-4.82, 5.59, 35.61], [-7.05, 6.38, 33.41], [-4.96, 5.18, 31.26], [-6.62, 6.58, 28.97]], "relaxed_positions_A": [[-0.0, 0.01, 6.8], [-0.0, 5.65, 7.1], [-0.0, 2.36, 7.1], [-6.0, 2.0, 8.46], [-6.0, 6.0, 8.46], [-5.98, 4.0, 9.78], [-2.02, 4.0, 9.78], [0.0, 0.0, 11.33], [0.0, 4.0, 11.33], [0.0, 6.0, 12.88], [0.0, 2.0, 12.88], [-6.0, 2.0, 14.17], [-6.0, 6.0, 14.17], [-6.0, 4.0, 15.47], [-2.0, 4.0, 15.47], [0.0, 0.0, 17.02], [0.0, 4.0, 17.02], [0.0, 6.0, 18.56], [0.0, 2.0, 18.56], [-6.0, 2.0, 19.86], [-6.0, 6.0, 19.86], [-6.0, 4.0, 21.15], [-2.0, 4.0, 21.15], [0.0, 0.0, 22.73], [-8.0, 4.01, 22.67], [-7.98, 5.96, 24.25], [-0.02, 2.05, 24.24], [-6.04, 2.18, 25.57], [-5.98, 6.16, 25.55], [-5.76, 4.24, 26.96], [-2.24, 3.78, 26.93], [-0.01, 3.99, 28.21], [-4.0, 4.01, 6.8], [-4.0, 1.65, 7.1], [-4.0, 6.36, 7.1], [-2.0, 6.0, 8.46], [-2.0, 2.0, 8.46], [-1.98, 8.0, 9.78], [-6.02, 0.0, 9.78], [-4.0, 4.0, 11.33], [-4.0, 0.0, 11.33], [-4.0, 2.0, 12.88], [-4.0, 6.0, 12.88], [-2.0, 6.0, 14.17], [-2.0, 2.0, 14.17], [-2.0, 0.0, 15.47], [-6.0, 0.0, 15.47], [-4.0, 4.0, 17.02], [-4.0, 0.0, 17.02], [-4.0, 2.0, 18.56], [-4.0, 6.0, 18.56], [-2.0, 6.0, 19.86], [-2.0, 2.0, 19.86], [-2.0, 0.0, 21.15], [-6.0, 0.0, 21.15], [-4.0, 4.01, 22.71], [-4.0, 0.0, 22.7], [-4.03, 1.99, 24.26], [-3.97, 6.02, 24.27], [-1.96, 5.84, 25.57], [-2.02, 1.86, 25.53], [-1.68, 7.84, 26.83], [-6.31, 0.2, 26.85], [-3.99, 7.96, 27.89], [-3.22, 2.38, 43.43], [-5.62, 3.18, 41.53], [-3.22, 2.39, 39.51], [-5.62, 3.18, 37.44], [-3.22, 2.38, 35.45], [-5.64, 2.99, 33.37], [-3.12, 2.78, 31.3], [-5.41, 2.51, 29.0], [-0.02, 3.98, 43.43], [-2.42, 4.78, 41.53], [-0.02, 3.99, 39.51], [-2.42, 4.78, 37.44], [-0.02, 3.98, 35.45], [-2.41, 4.98, 33.37], [-0.02, 3.99, 31.31], [-2.66, 5.39, 29.04], [-1.62, 7.18, 43.43], [-4.02, 7.98, 41.53], [-1.62, 7.19, 39.51], [-4.02, 7.98, 37.44], [-1.62, 7.18, 35.45], [-4.03, 7.98, 33.79], [-1.25, 7.1, 31.3], [-4.01, -0.02, 30.76], [-6.42, 0.78, 43.43], [-0.82, 1.58, 41.53], [-6.42, 0.79, 39.51], [-0.82, 1.58, 37.44], [-6.42, 0.78, 35.45], [-1.0, 1.6, 33.37], [-6.78, 0.86, 31.31], [-1.42, 1.43, 29.01], [-4.82, 5.58, 43.43], [-7.22, 6.38, 41.53], [-4.82, 5.59, 39.51], [-7.22, 6.38, 37.44], [-4.82, 5.58, 35.45], [-7.06, 6.37, 33.39], [-4.95, 5.2, 31.32], [-6.58, 6.55, 29.0]], "largest_force_eV_per_A": 0.043}, "notes_on_the_results": {"known_limit": "Against measurements of liquid metals on crystals with a gap, this method's works of separation did worse than predicting no change. They are those of ideal, clean faces, and can be many times the measured ones, above all on diamond, SiC and nitrides. Where our DFT code holds a lanthanide's 4f shell in the core, it uses pslibrary's PAW files with an added f projector. That projector was set by agreement with VASP, so a repeat in VASP isn't wholly independent. ", "warnings": ["AlInP₂'s bare levels, and so the dipole, are those of its partly filled plane, and may be far from a real surface's. So may the line-up, where the crystals hardly bond.", "The joined cell has rearranged, moving an atom of Tm in TmTl by 1.3 Å, and another search could end elsewhere."]}, "run_times": ["structure search with the learned potential PET-MAD and D3 (104 atoms): 168 s on 16 vCPUs (Intel Xeon).", "r²SCAN+rVV10 potentials and edges of a bulk crystal in our DFT code (4 atoms): 5 s on 16 vCPUs (AMD EPYC).", "HSE06 band edges of a bulk crystal in our DFT code (4 atoms): 7 s on 16 vCPUs (AMD EPYC).", "r²SCAN+rVV10 relaxation of a slab in our DFT code, 5 runs (40 to 104 atoms): 35 to 458 s each on 16 vCPUs (Intel Xeon).", "r²SCAN+rVV10 single point of a slab in our DFT code, 5 runs (40 to 104 atoms): 28 to 325 s each on 16 vCPUs (Intel Xeon)."]}